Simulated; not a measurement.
{"material": "Pm-3m RuAl(100) on Fm-3m KCl(100)", "family": "metals on semiconductors and insulators", "design": {"substrate": "KCl", "film": "RuAl", "fit": 1}, "method": "One abrupt interface between two stoichiometric slabs in vacuum, at 0 K, with the film strained to the substrate. Indices are on the axes of each space group's standard setting. Each crystal was relaxed beforehand in r²SCAN+rVV10 in VASP. The learned potential PET-MAD ranked its faces and endings, and with D3 chose the arrangement, and but for magnetic metals and some other magnets set the film's thinning and inner displacements and each slab's far face, which DFT holds as they are. r²SCAN+rVV10 in our DFT code (PAW, 480 eV, dipole correction) relaxed up to 6 Å on each side of the interface, and the same atoms of each slab alone, for up to three pairs of endings. The values are those of the pair with the highest work of separation less the cost of its two cuts, which is the potential's less what the bare slabs gain in DFT. Band edges are those of the unstrained bulk crystals in HSE06, plus any spin–orbit shift from r²SCAN in VASP, lined up by the atoms' potentials in each slab's middle, and followed to the interface along any field there.", "check_against_measurements": {"summary": "The barriers were compared with published measurements on 249 pairs, whatever face was measured and with a pair's two barriers related by its measured gap, and were 0.45 eV off for electrons and 0.53 for holes (root mean square), with the largest misses on wide gaps. Their differences between two substrates under one metal beat predicting none, though for electrons only narrowly without the gaps of over 5 eV, but those between two metals on one substrate didn't: they were 0.44 eV off against 0.38, though 70% of those measured at 0.2 eV or more had the right sign. The works were compared with those of 62 pairs, mostly from liquid drops on ceramics or glass and then raised by 28% (the median by which the solid metals' calculated surface energies exceed their liquids' measured surface tensions), and were 0.76 J/m² too high on average, most of all on nitrides, SiC and diamond, and their differences were worse than predicting none (1.04 against 0.54 J/m²). The dipole is unchecked. Where two metals' barriers were calculated to differ by 0.65 eV or more, the measured difference was typically a third of that, so a ranking of metals is the calculation's, and may not hold in real contacts. The 25 electron barriers that were calculated at 0.6 eV or less, with 1.5 eV or more for holes, were 0.5 eV too low on average. About a fifth of the library was added after this comparison: most of its magnets, ordered alloys and semimetals, every crystal of over 24 atoms, and those with Pr, Nd or a noble gas. Eleven electron barriers with those metals, seven of them Cr's, were then 0.77 eV off, or 0.43 without Cr on BN, which was 2.2 eV too low. Three more were stopped unfinished.", "properties": {"electron barrier": {"bar": "missed, with an error in a change of substrate of 0.63 eV, against a bar of 0.40 and 1.31 for predicting no change", "least_change_taken_as_resolved": "0.65 eV"}, "hole barrier": {"bar": "missed, with an error in a change of substrate of 0.80 eV, against a bar of 0.40 and 1.71 for predicting no change", "least_change_taken_as_resolved": "0.8 eV"}}, "failed": {"a barrier's change between two metals on one substrate": "an error of 0.44 eV, against a bar of 0.40 and 0.38 for predicting no change", "work of separation": "an error in a change of 1.04 J/m², against a bar of 0.45 and 0.54 for predicting no change"}}, "known_limit": "Against measurements of liquid metals on crystals with a gap, this method's works of separation did worse than predicting no change. They are those of ideal, clean faces, and can be many times the measured ones, above all on diamond, SiC and nitrides. Our DFT code often warns that a k-mesh, which is shifted off Γ, lacks the crystal's symmetry. For 107 bulk crystals with that warning, the HSE06 gaps were within 0.1 eV of VASP's. Its effect on the slabs is untested.", "warnings": ["Nothing tests how far the two crystals would react in time, or whether this interface could be grown. Other faces, endings or oxygen contents can give very different values."], "substrate": {"formula": "KCl", "space_group": "Fm-3m", "lattice_lengths_A": [6.24, 6.24, 6.24], "face": "(100)", "cells_in_the_ending": 1, "outer_planes_before_relaxing": "KCl, KCl at 3.1 Å", "on_the_relaxed_bare_face": "each element's outermost atom lies at a depth of 0.0 Å for Cl and 0.0 Å for K", "hse06_gap_eV": 6.59, "r2scan_rvv10_gap_without_spin_orbit_coupling_eV": 5.81, "spin_orbit_coupling_included": false, "bare_ionisation_energy_eV": 7.08, "bare_electron_affinity_eV": 0.49}, "film": {"formula": "RuAl", "space_group": "Pm-3m", "lattice_lengths_A": [2.979, 2.979, 2.979], "face": "(100)", "cells_in_the_ending": 1, "outer_planes_before_relaxing": "Ru, Al at 1.5 Å, Ru at 3.0 Å", "on_the_relaxed_bare_face": "each element's outermost atom lies at a depth of 0.0 Å for Ru and 1.4 Å for Al", "note": "The lattice lengths are the unstrained crystal's, and the bare levels the strained film's.", "bare_work_function_eV": 4.36}, "fit": "9 cells of RuAl(100) on 4 of KCl(100), with [001] along [011], in 77.9 Å² and 120 atoms; the film is strained by −1.2% and −1.2% in the plane and +1.4% along its normal", "values": {"electron_barrier_eV": 1.74, "hole_barrier_eV": 4.85, "work_of_separation_J_per_m2": 0.79, "shortest_distance_across_A": 2.55, "interface_dipole_eV": 2.13}, "standard_errors": {}, "definitions": {"electron_barrier_eV": "The substrate's conduction edge less the Fermi level.", "hole_barrier_eV": "The Fermi level less the substrate's valence edge.", "work_of_separation_J_per_m2": "The energy to part the interface into two relaxed slabs, with the film still strained.", "shortest_distance_across_A": "The shortest distance between an atom of the substrate and one of the film.", "interface_dipole_eV": "How far joining raises the film's levels against the substrate's, from where a common vacuum level puts them."}, "search": ["the learned potential PET-MAD, with D3's dispersion, relaxed 32 placings of 2 pairs of endings, and has a work of separation of 0.88 J/m² for this one", "KCl ends, before relaxing and in one cell of its face, in KCl, KCl at 3.1 Å", "RuAl ends, before relaxing and in one cell of its face, in Ru, Al at 1.5 Å, Ru at 3.0 Å"], "other_endings": ["in the same DFT with RuAl ending in Al, Ru at 1.5 Å, Al at 3.0 Å, which ranks 0.59 J/m² behind: electron barrier 1.78 eV, hole barrier 4.81 eV, dipole +0.86 eV and work of separation 0.28 J/m², with a bare work function of 3.13 eV for RuAl and Al–Cl nearest across (its joined cell's furthest atom, of Al, moved 0.27 Å)"], "bonding": "shortest distance across 2.55 Å (Ru–Cl, the film's atom first); contacts within 1.17 times their covalent radii and 0.7 Å of both atoms' shortest: Ru–Cl 7.7 per nm² at 2.55–2.83 Å, Ru–K 10.3 per nm² at 3.02–3.58 Å", "structure": {"cell_A": [[8.825, 0.0, 0.0], [0.0, 8.825, 0.0], [0.0, 0.0, 43.2]], "symbols": "K Cl K Cl K Cl K Cl K Cl K Cl K Cl K Cl K Cl K Cl K Cl K Cl K Cl K Cl K Cl K Cl K Cl K Cl K Cl K Cl K Cl K Cl K Cl K Cl Al Ru Al Ru Al Ru Al Ru Al Ru Al Ru Al Ru Al Ru Al Ru Al Ru Al Ru Al Ru Al Ru Al Ru Al Ru Al Ru Al Ru Al Ru Al Ru Al Ru Al Ru Al Ru Al Ru Al Ru Al Ru Al Ru Al Ru Al Ru Al Ru Al Ru Al Ru Al Ru Al Ru Al Ru Al Ru Al Ru", "substrate_atoms": 48, "positions_from_the_learned_potential_A": [[2.21, 2.21, 7.36], [8.82, 0.0, 7.34], [0.01, 0.01, 10.45], [2.21, 2.21, 10.45], [2.21, 2.21, 13.58], [0.0, 0.0, 13.58], [0.0, 0.0, 16.7], [2.21, 2.21, 16.7], [2.19, 2.2, 19.75], [8.82, 8.81, 19.82], [8.82, 0.06, 22.9], [2.13, 2.19, 22.88], [2.21, 6.62, 7.36], [8.82, 4.41, 7.34], [0.01, 4.42, 10.45], [2.21, 6.62, 10.45], [2.21, 6.62, 13.58], [0.0, 4.41, 13.58], [0.0, 4.41, 16.7], [2.21, 6.62, 16.7], [2.18, 6.62, 19.81], [8.82, 4.42, 19.83], [0.0, 4.33, 22.92], [2.05, 6.62, 23.28], [6.62, 2.21, 7.36], [4.41, 0.0, 7.34], [4.42, 0.01, 10.45], [6.62, 2.21, 10.45], [6.62, 2.21, 13.58], [4.41, 0.0, 13.58], [4.41, 0.0, 16.7], [6.62, 2.21, 16.7], [6.63, 2.21, 19.75], [4.41, 8.81, 19.85], [4.39, 0.04, 22.89], [6.69, 2.19, 22.87], [6.62, 6.62, 7.36], [4.41, 4.41, 7.34], [4.42, 4.42, 10.45], [6.62, 6.62, 10.45], [6.62, 6.62, 13.58], [4.41, 4.41, 13.58], [4.41, 4.41, 16.7], [6.62, 6.62, 16.7], [6.63, 6.61, 19.81], [4.41, 4.42, 19.85], [4.41, 4.31, 22.9], [6.77, 6.6, 23.3], [8.82, 3.69, 35.86], [7.35, 5.15, 34.56], [8.82, 3.68, 33.01], [7.35, 5.16, 31.54], [8.82, 3.65, 30.05], [7.41, 5.13, 28.56], [8.82, 3.71, 26.76], [7.15, 5.3, 25.55], [2.94, 3.69, 35.86], [1.47, 5.15, 34.56], [2.94, 3.68, 33.01], [1.47, 5.16, 31.54], [2.91, 3.66, 30.04], [1.41, 5.13, 28.55], [2.94, 3.78, 27.11], [1.67, 5.31, 25.55], [5.88, 3.69, 35.86], [4.41, 5.15, 34.56], [5.88, 3.68, 33.01], [4.41, 5.16, 31.54], [5.9, 3.66, 30.04], [4.41, 5.16, 28.62], [5.88, 3.79, 27.11], [4.4, 5.43, 25.72], [8.82, 0.74, 35.86], [7.35, 2.21, 34.56], [8.82, 0.74, 33.01], [7.35, 2.21, 31.54], [8.82, 0.79, 30.05], [7.39, 2.22, 28.39], [8.82, 0.72, 26.76], [6.78, 2.21, 25.37], [2.94, 0.74, 35.86], [1.47, 2.21, 34.56], [2.94, 0.74, 33.01], [1.47, 2.21, 31.54], [2.91, 0.77, 30.04], [1.42, 2.22, 28.39], [2.92, 0.64, 27.13], [2.02, 2.21, 25.39], [5.88, 0.74, 35.86], [4.41, 2.21, 34.56], [5.88, 0.74, 33.01], [4.41, 2.21, 31.54], [5.9, 0.77, 30.04], [4.41, 2.21, 28.52], [5.9, 0.65, 27.13], [4.41, 2.17, 25.69], [8.82, 6.63, 35.86], [7.35, 8.1, 34.56], [8.82, 6.63, 33.01], [7.35, 8.1, 31.54], [8.82, 6.62, 30.08], [7.41, 8.12, 28.57], [8.82, 6.62, 26.99], [7.16, 7.96, 25.56], [2.94, 6.63, 35.86], [1.47, 8.1, 34.56], [2.94, 6.63, 33.01], [1.47, 8.1, 31.54], [2.9, 6.62, 30.07], [1.41, 8.12, 28.56], [2.87, 6.64, 27.27], [1.64, 7.95, 25.56], [5.88, 6.63, 35.86], [4.41, 8.1, 34.56], [5.88, 6.63, 33.01], [4.41, 8.1, 31.54], [5.92, 6.62, 30.07], [4.41, 8.1, 28.63], [5.95, 6.63, 27.27], [4.42, 7.89, 25.74]], "relaxed_positions_A": [[2.21, 2.21, 7.36], [8.82, 0.0, 7.34], [0.01, 0.01, 10.45], [2.21, 2.21, 10.45], [2.21, 2.21, 13.58], [0.0, 0.0, 13.58], [0.0, 0.0, 16.7], [2.21, 2.21, 16.7], [2.2, 2.2, 19.79], [8.82, 8.82, 19.79], [8.82, 0.05, 22.91], [2.17, 2.19, 22.87], [2.21, 6.62, 7.36], [8.82, 4.41, 7.34], [0.01, 4.42, 10.45], [2.21, 6.62, 10.45], [2.21, 6.62, 13.58], [0.0, 4.41, 13.58], [0.0, 4.41, 16.7], [2.21, 6.62, 16.7], [2.19, 6.61, 19.86], [8.82, 4.41, 19.79], [-0.0, 4.33, 22.91], [2.12, 6.6, 23.1], [6.62, 2.21, 7.36], [4.41, 0.0, 7.34], [4.42, 0.01, 10.45], [6.62, 2.21, 10.45], [6.62, 2.21, 13.58], [4.41, 0.0, 13.58], [4.41, 0.0, 16.7], [6.62, 2.21, 16.7], [6.62, 2.2, 19.79], [4.41, 8.81, 19.81], [4.41, 0.04, 22.9], [6.65, 2.19, 22.87], [6.62, 6.62, 7.36], [4.41, 4.41, 7.34], [4.42, 4.42, 10.45], [6.62, 6.62, 10.45], [6.62, 6.62, 13.58], [4.41, 4.41, 13.58], [4.41, 4.41, 16.7], [6.62, 6.62, 16.7], [6.63, 6.61, 19.86], [4.41, 4.42, 19.81], [4.41, 4.35, 22.9], [6.7, 6.6, 23.11], [8.82, 3.69, 35.85], [7.35, 5.16, 34.55], [8.82, 3.69, 33.0], [7.35, 5.16, 31.53], [8.82, 3.66, 30.04], [7.41, 5.14, 28.53], [8.82, 3.7, 26.69], [7.14, 5.34, 25.55], [2.94, 3.69, 35.85], [1.47, 5.16, 34.55], [2.94, 3.69, 33.0], [1.47, 5.16, 31.53], [2.91, 3.66, 30.02], [1.41, 5.14, 28.53], [2.9, 3.77, 27.09], [1.69, 5.34, 25.55], [5.88, 3.69, 35.85], [4.41, 5.16, 34.55], [5.88, 3.69, 33.0], [4.41, 5.16, 31.53], [5.91, 3.66, 30.02], [4.41, 5.15, 28.62], [5.92, 3.78, 27.09], [4.41, 5.33, 25.77], [8.82, 0.75, 35.85], [7.35, 2.22, 34.55], [8.82, 0.75, 33.0], [7.35, 2.22, 31.53], [8.82, 0.78, 30.04], [7.4, 2.22, 28.41], [8.82, 0.74, 26.71], [6.9, 2.21, 25.41], [2.94, 0.75, 35.85], [1.47, 2.22, 34.55], [2.94, 0.75, 33.0], [1.47, 2.22, 31.53], [2.91, 0.78, 30.02], [1.42, 2.22, 28.41], [2.91, 0.68, 27.11], [1.92, 2.21, 25.41], [5.88, 0.75, 35.85], [4.41, 2.22, 34.55], [5.88, 0.75, 33.0], [4.41, 2.22, 31.53], [5.91, 0.78, 30.02], [4.41, 2.23, 28.49], [5.91, 0.68, 27.11], [4.41, 2.23, 25.74], [8.82, 6.64, 35.85], [7.35, 8.1, 34.55], [8.82, 6.63, 33.0], [7.35, 8.11, 31.53], [8.82, 6.64, 30.06], [7.41, 8.13, 28.53], [8.82, 6.64, 26.98], [7.12, 7.94, 25.56], [2.94, 6.64, 35.85], [1.47, 8.1, 34.55], [2.94, 6.63, 33.0], [1.47, 8.11, 31.53], [2.89, 6.63, 30.05], [1.41, 8.13, 28.53], [2.89, 6.63, 27.26], [1.7, 7.94, 25.56], [5.88, 6.64, 35.85], [4.41, 8.1, 34.55], [5.88, 6.63, 33.0], [4.41, 8.11, 31.53], [5.93, 6.63, 30.05], [4.41, 8.11, 28.62], [5.93, 6.63, 27.26], [4.41, 7.94, 25.77]], "largest_force_eV_per_A": 0.072}, "run_times": ["structure search with the learned potential PET-MAD and D3 (120 atoms): 156 s on 16 vCPUs (AMD EPYC).", "r²SCAN+rVV10 potentials and edges of a bulk crystal in our DFT code (2 atoms): 8 s on 16 vCPUs (AMD EPYC).", "HSE06 band edges of a bulk crystal in our DFT code (2 atoms): 7 s on 16 vCPUs (AMD EPYC).", "r²SCAN+rVV10 relaxation of a slab in our DFT code, 5 runs (48 to 120 atoms): 38 to 630 s each on 16 vCPUs (Intel Xeon).", "r²SCAN+rVV10 single point of a slab in our DFT code, 5 runs (48 to 120 atoms): 33 to 330 s each on 16 vCPUs (AMD EPYC, Intel Xeon)."]}